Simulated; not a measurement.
{"material": "P-4m2 AlInAs₂(001) [zincblende (100)] on C2/c Li₃TaO₄(001)", "family": "junctions of semiconductors and insulators", "design": {"substrate": "Li3TaO4", "film": "AlInAs2", "fit": 1}, "method": "One abrupt interface between two stoichiometric slabs in vacuum, at 0 K, with the film strained to the substrate. Indices are on the axes of each space group's standard setting. Each crystal was relaxed beforehand in r²SCAN+rVV10 in VASP. The learned potential PET-MAD ranked its faces and endings, and with D3 chose the arrangement, and but for magnetic metals and some other magnets set the film's thinning and inner displacements and each slab's far face, which DFT holds as they are. r²SCAN+rVV10 in our DFT code (PAW, 480 eV, dipole correction) relaxed up to 6 Å on each side of the interface, and the same atoms of each slab alone, for up to three pairs of endings. The values are those of the pair with the highest work of separation less the cost of its two cuts, which is the potential's less what the bare slabs gain in DFT. Band edges are those of the unstrained bulk crystals in HSE06, plus any spin–orbit shift from r²SCAN in VASP, lined up by the atoms' potentials in each slab's middle, and followed to the interface along any field there.", "check_against_measurements": {"summary": "The valence offsets were compared with published measurements on 103 pairs, whatever face was measured, and the conduction offsets on 40, many of them derived from measured gaps. They were 0.91 and 0.93 eV off (root mean square). Half of the valence offsets were within 0.38 eV, but 19 missed by over 1 eV, and the worst by 3.9 eV. Sorted afterwards, those with a face that is said to be made neutral by a partly filled plane, or with a warning of a field, did no better than predicting no change, and those with a gap of over 6 eV were about 1.2 eV off. The work and the dipole are unchecked. About a fifth of the library was added after this comparison: most of its magnets, ordered alloys and semimetals, every crystal of over 24 atoms, and those with Pr, Nd or a noble gas.", "properties": {"valence offset": {"bar": "missed, with a mean error in a change of 0.92 eV, against a bar of 0.35 and 1.76 for predicting no change", "least_change_taken_as_resolved": "0.95 eV"}, "conduction offset": {"bar": "missed, with a mean error in a change of 0.70 eV, against a bar of 0.35 and 1.42 for predicting no change", "least_change_taken_as_resolved": "0.95 eV"}}}, "warnings": ["Under this face, AlInAs₂'s ordered cell has planes with unlike shares of In and Al, where a random alloy's are alike. So its bare levels and the values belong to this ordering and ending, and needn't be the alloy's.", "Only those faces of Li₃TaO₄ that have small cells were tried, so it may have one of lower energy.", "AlInAs₂ is a small ordered cell, which stands for a crystal whose mixed atoms are usually disordered. Its gap and band edges may differ from a random one's by a few tenths of an eV.", "Nothing tests how far the two crystals would react in time, or whether this interface could be grown. Other faces, endings or oxygen contents can give very different values."], "caution": "Some of these results are doubtful; see the notes after them.", "substrate": {"formula": "Li3TaO4", "space_group": "C2/c", "lattice_lengths_A": [8.431, 8.459, 9.246], "face": "(001)", "cells_in_the_ending": 1, "outer_planes_before_relaxing": "Li₃TaO₄, Li₃TaO₄ at 2.2 Å", "on_the_relaxed_bare_face": "each element's outermost atom lies at a depth of 0.0 Å for O, 0.2 Å for Li and 0.5 Å for Ta", "hse06_gap_eV": 6.16, "r2scan_rvv10_gap_without_spin_orbit_coupling_eV": 5.12, "spin_orbit_coupling_included": true, "bare_ionisation_energy_eV": 7.65, "bare_electron_affinity_eV": 1.49}, "film": {"formula": "AlInAs2", "space_group": "P-4m2", "lattice_lengths_A": [4.14, 4.14, 5.898], "face": "(001)", "cells_in_the_ending": 2, "outer_planes_before_relaxing": "In, As₂ at 1.6 Å, Al₂ at 2.9 Å", "on_the_relaxed_bare_face": "each element's outermost atom lies at a depth of 0.0 Å for In, 0.3 Å for As and 1.7 Å for Al", "note": "The lattice lengths are the unstrained crystal's, and the bare levels the strained film's.", "hse06_gap_eV": 1.4, "r2scan_rvv10_gap_without_spin_orbit_coupling_eV": 1.22, "spin_orbit_coupling_included": true, "bare_ionisation_energy_eV": 5.03, "bare_electron_affinity_eV": 3.64}, "fit": "2 cells of AlInAs₂(001) on 1 of Li₃TaO₄(001), with [110] along [1-10], in 35.7 Å² and 112 atoms; the film is strained by +2.2% and +1.8% in the plane and −2.2% along its normal", "values": {"valence_offset_eV": 3.17, "conduction_offset_eV": -1.59, "work_of_separation_J_per_m2": 0.85, "shortest_distance_across_A": 2.15, "interface_dipole_eV": 0.56, "alignment": "straddling (type I), with the lower conduction edge in AlInAs₂ and the higher valence edge in AlInAs₂"}, "standard_errors": {}, "definitions": {"valence_offset_eV": "The film's valence edge less the substrate's.", "conduction_offset_eV": "The film's conduction edge less the substrate's.", "work_of_separation_J_per_m2": "The energy to part the interface into two relaxed slabs, with the film still strained.", "shortest_distance_across_A": "The shortest distance between an atom of the substrate and one of the film.", "interface_dipole_eV": "How far joining raises the film's levels against the substrate's, from where a common vacuum level puts them."}, "search": ["the learned potential PET-MAD, with D3's dispersion, relaxed 32 placings of 2 pairs of endings, and has a work of separation of 0.87 J/m² for this one", "Li₃TaO₄ ends, before relaxing and in one cell of its face, in Li₃TaO₄, Li₃TaO₄ at 2.2 Å", "AlInAs₂(001) is made neutral by a partly filled outer plane, and ends, before relaxing and in 2 cells of its face, in In, As₂ at 1.6 Å, Al₂ at 2.9 Å", "AlInAs₂'s indices are on its ordered cell's axes, and its (001) is the (100) face of its parent zincblende"], "other_endings": ["in the same DFT with Li₃TaO₄ ending in Li₃TaO₄, Li₃TaO₄ at 2.1 Å, which ranks 0.15 J/m² behind: valence offset +3.04 eV, conduction offset −1.71 eV, dipole +0.43 eV and work of separation 0.70 J/m², with a bare ionisation energy of 7.65 eV for Li₃TaO₄ and In–O nearest across (its joined cell's furthest atom, of In, moved 0.85 Å; less sure, for a rearranged bare slab)"], "bonding": "shortest distance across 2.15 Å (In–O, the film's atom first); contacts within 1.17 times their covalent radii and 0.7 Å of both atoms' shortest: In–O 2.8 per nm² at 2.15 Å, As–Li 2.8 per nm² at 2.88 Å, As–Ta 2.8 per nm² at 2.92 Å", "structure": {"cell_A": [[5.971, 0.0, 0.0], [-0.02, 5.971, 0.0], [0.0, 0.0, 56.0]], "symbols": "Li O O Li Ta O Li O O Li O Ta Li O O Li Li O O Li Ta O Li O O Li O Ta Li O O Li Li O O Li Ta O Li O O Li O Ta Li O O Li Li O O Li Ta O Li O O Li O Ta Li O O Li Li O O Li Ta O Li O O Li O Ta Li O O Li In As As Al Al As As In In As As Al Al As As In In As As Al Al As As In In As As Al Al As As In", "substrate_atoms": 80, "positions_from_the_learned_potential_A": [[0.89, 2.08, 7.19], [2.51, 0.97, 7.03], [5.02, 3.64, 6.98], [0.33, 5.12, 7.26], [3.94, 2.14, 7.46], [5.27, 0.81, 7.39], [3.65, 5.22, 7.23], [2.32, 3.66, 7.47], [3.72, 2.32, 9.34], [2.14, 0.74, 9.31], [0.76, 5.15, 9.33], [2.02, 3.76, 9.37], [5.52, 0.72, 9.41], [0.84, 2.29, 9.46], [3.63, 5.14, 9.5], [5.2, 3.75, 9.55], [3.7, 2.26, 11.4], [2.34, 3.82, 11.36], [5.17, 0.67, 11.41], [0.76, 2.0, 11.45], [3.71, 5.43, 11.46], [2.32, 0.7, 11.52], [0.73, 5.32, 11.57], [5.14, 3.83, 11.56], [3.8, 5.13, 13.42], [2.24, 3.65, 13.43], [0.67, 2.3, 13.47], [5.22, 3.53, 13.51], [2.23, 1.01, 13.52], [3.79, 2.3, 13.57], [0.64, 5.15, 13.61], [5.23, 0.73, 13.62], [3.73, 5.22, 15.48], [5.3, 3.83, 15.48], [2.18, 0.68, 15.52], [3.47, 2.25, 15.57], [0.94, 5.23, 15.58], [2.18, 3.81, 15.63], [0.83, 2.24, 15.66], [5.33, 0.67, 15.67], [0.63, 5.31, 17.54], [5.13, 3.74, 17.55], [3.78, 2.17, 17.58], [5.02, 0.75, 17.63], [2.48, 3.73, 17.64], [3.77, 5.29, 17.69], [0.66, 2.15, 17.73], [2.22, 0.76, 17.73], [0.72, 5.24, 19.59], [5.32, 0.83, 19.6], [2.16, 3.68, 19.64], [3.73, 4.97, 19.69], [0.74, 2.44, 19.7], [5.29, 3.68, 19.74], [3.72, 2.33, 19.78], [2.16, 0.85, 19.78], [0.82, 2.14, 21.65], [5.24, 0.65, 21.66], [3.64, 5.28, 21.69], [2.24, 0.55, 21.74], [5.2, 3.98, 21.75], [0.8, 5.29, 21.81], [3.62, 2.16, 21.84], [2.25, 3.72, 21.81], [0.76, 2.24, 23.74], [2.33, 0.84, 23.71], [5.14, 3.67, 23.75], [0.48, 5.23, 23.8], [3.94, 2.21, 23.82], [5.18, 0.81, 23.86], [3.81, 5.21, 23.88], [2.33, 3.69, 23.93], [3.62, 2.29, 25.74], [2.17, 0.73, 25.69], [0.8, 5.14, 25.82], [2.05, 3.74, 25.85], [5.55, 0.79, 25.91], [0.83, 2.32, 25.84], [3.62, 5.08, 26.08], [5.21, 3.78, 25.78], [0.81, 2.33, 49.02], [5.04, 4.08, 48.85], [2.57, 0.59, 48.85], [0.81, 5.31, 47.45], [3.8, 2.33, 47.45], [2.3, 3.82, 46.11], [5.31, 0.85, 46.12], [0.82, 2.33, 44.55], [3.79, 5.32, 44.55], [5.29, 3.82, 42.98], [2.31, 0.84, 42.98], [0.81, 5.32, 41.66], [3.8, 2.33, 41.66], [2.3, 3.83, 40.35], [5.3, 0.84, 40.35], [0.82, 2.33, 38.78], [3.79, 5.32, 38.78], [5.29, 3.82, 37.22], [2.31, 0.84, 37.22], [0.81, 5.32, 35.9], [3.8, 2.33, 35.9], [2.3, 3.83, 34.58], [5.3, 0.84, 34.58], [0.82, 2.33, 33.01], [3.79, 5.32, 33.01], [5.28, 3.84, 31.46], [2.33, 0.83, 31.46], [0.79, 5.34, 30.13], [3.82, 2.32, 30.13], [2.1, 3.62, 28.77], [5.57, 1.11, 28.77], [3.83, 5.37, 28.18]], "relaxed_positions_A": [[0.89, 2.08, 7.19], [2.51, 0.97, 7.03], [5.02, 3.64, 6.98], [0.33, 5.12, 7.26], [3.94, 2.14, 7.46], [5.27, 0.81, 7.39], [3.65, 5.22, 7.23], [2.32, 3.66, 7.47], [3.72, 2.32, 9.34], [2.14, 0.74, 9.31], [0.76, 5.15, 9.33], [2.02, 3.76, 9.37], [5.52, 0.72, 9.41], [0.84, 2.29, 9.46], [3.63, 5.14, 9.5], [5.2, 3.75, 9.55], [3.7, 2.26, 11.4], [2.34, 3.82, 11.36], [5.17, 0.67, 11.41], [0.76, 2.0, 11.45], [3.71, 5.43, 11.46], [2.32, 0.7, 11.52], [0.73, 5.32, 11.57], [5.14, 3.83, 11.56], [3.8, 5.13, 13.42], [2.24, 3.65, 13.43], [0.67, 2.3, 13.47], [5.22, 3.53, 13.51], [2.23, 1.01, 13.52], [3.79, 2.3, 13.57], [0.64, 5.15, 13.61], [5.23, 0.73, 13.62], [3.73, 5.22, 15.48], [5.3, 3.83, 15.48], [2.18, 0.68, 15.52], [3.47, 2.25, 15.57], [0.94, 5.23, 15.58], [2.18, 3.81, 15.63], [0.83, 2.24, 15.66], [5.33, 0.67, 15.67], [0.63, 5.31, 17.54], [5.13, 3.74, 17.55], [3.78, 2.17, 17.58], [5.02, 0.75, 17.63], [2.48, 3.73, 17.64], [3.77, 5.29, 17.69], [0.66, 2.15, 17.73], [2.22, 0.76, 17.73], [0.72, 5.24, 19.59], [5.32, 0.83, 19.6], [2.16, 3.68, 19.64], [3.73, 4.97, 19.69], [0.74, 2.44, 19.7], [5.29, 3.68, 19.74], [3.72, 2.33, 19.78], [2.16, 0.85, 19.78], [0.82, 2.14, 21.65], [5.23, 0.66, 21.67], [3.64, 5.28, 21.69], [2.24, 0.55, 21.74], [5.2, 3.98, 21.76], [0.8, 5.29, 21.8], [3.62, 2.16, 21.85], [2.24, 3.72, 21.83], [0.77, 2.25, 23.75], [2.33, 0.83, 23.71], [5.14, 3.67, 23.76], [0.49, 5.23, 23.81], [3.94, 2.22, 23.83], [5.18, 0.81, 23.86], [3.8, 5.22, 23.9], [2.33, 3.68, 23.93], [3.62, 2.3, 25.75], [2.17, 0.74, 25.7], [0.8, 5.13, 25.83], [2.05, 3.74, 25.87], [5.53, 0.79, 25.93], [0.83, 2.32, 25.85], [3.61, 5.08, 26.07], [5.21, 3.78, 25.81], [0.8, 2.32, 49.05], [5.03, 4.08, 48.88], [2.56, 0.58, 48.88], [0.8, 5.31, 47.48], [3.79, 2.32, 47.48], [2.29, 3.81, 46.14], [5.3, 0.84, 46.15], [0.81, 2.33, 44.57], [3.78, 5.31, 44.57], [5.28, 3.82, 43.01], [2.3, 0.83, 43.01], [0.8, 5.31, 41.69], [3.79, 2.32, 41.69], [2.29, 3.82, 40.38], [5.29, 0.83, 40.38], [0.81, 2.33, 38.81], [3.78, 5.31, 38.81], [5.28, 3.82, 37.25], [2.3, 0.83, 37.25], [0.8, 5.31, 35.93], [3.79, 2.32, 35.93], [2.29, 3.82, 34.61], [5.29, 0.83, 34.61], [0.81, 2.33, 33.04], [3.78, 5.31, 33.04], [5.27, 3.83, 31.49], [2.31, 0.82, 31.48], [0.77, 5.33, 30.15], [3.82, 2.3, 30.15], [2.09, 3.6, 28.79], [5.57, 1.1, 28.79], [3.81, 5.36, 28.2]], "largest_force_eV_per_A": 0.01}, "notes_on_the_results": {"warnings": ["AlInAs₂'s bare levels, and so the dipole, are those of its partly filled plane, and may be far from a real surface's. So may the line-up, where the crystals hardly bond.", "Alone, the slab of AlInAs₂ has rearranged, moving an atom of In by 1.2 Å, much as in the joined cell. Its bare levels are that slab's, and the work is measured against it."]}, "run_times": ["structure search with the learned potential PET-MAD and D3 (112 atoms): 304 s on 16 vCPUs (AMD EPYC).", "r²SCAN+rVV10 potentials and edges of a bulk crystal in our DFT code, 2 runs (4 to 32 atoms): 4 to 25 s each on 16 vCPUs (AMD EPYC).", "HSE06 band edges of a bulk crystal in our DFT code (32 atoms): 13 s on 60 vCPUs (AMD EPYC).", "HSE06 band edges of a bulk crystal in our DFT code (4 atoms): 7 s on 16 vCPUs (AMD EPYC).", "r²SCAN+rVV10 relaxation of a slab in our DFT code, 5 runs (32 to 112 atoms): 50 to 525 s each on 16 vCPUs (AMD EPYC).", "r²SCAN+rVV10 single point of a slab in our DFT code, 5 runs (32 to 112 atoms): 17 to 149 s each on 16 vCPUs (AMD EPYC, Intel Xeon)."]}